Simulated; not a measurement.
{"formula": "AcBi2O4At", "space_group": "P4/mmm", "property": "band gap", "method": {"name": "HSE06, without phonons or spin–orbit coupling, but for the values that name the coupling", "program": "dft", "known_error": "In our tests on 56 compounds of Tl, Pb or Bi, HSE06 without spin–orbit coupling missed the measured gap by 0.5 eV on average, and was usually too wide."}, "notes": ["The change that spin–orbit coupling makes to the gap is from HSE06 made self-consistent with it.", "The gap with the coupling is the one to compare with measurement.", "In our tests on 16 gaps under 4 eV, HSE06 with the coupling was 0.2 eV narrower than measured on average, and it can be 1 eV narrower in an ionic crystal.", "The remaining notes are on the crystal's structure and ground state.", "Nearly all the compounds of At from which the hull is built are copies of like elements' compounds, so a missing competing phase is likelier than usual.", "Spin–orbit coupling, left out unless a result names it, is strong in At. In our r²SCAN tests it raised four astatides' formation energies by 0.2 eV per At atom, lowered KAtF₄'s by as much, and narrowed the astatides' gaps by up to 0.9 eV.", "The ground state's two gaps alone don't show whether spin–orbit coupling has inverted the bands."], "caution": "Some of these results are doubtful; see the notes after them.", "values": {"band_gap_eV": 1.07, "gap_type": "indirect", "valence_top_at": "X", "conduction_bottom_at": "Γ", "least_direct_gap_eV": 1.58, "least_direct_gap_at": "Γ", "band_gap_with_spin_orbit_eV": 0.42, "gap_type_with_spin_orbit": "direct, or nearly so", "least_direct_gap_with_spin_orbit_eV": 0.42}, "structure": {"cell": {"a": 4.073, "c": 10.04}, "sites": [["Bi", "2g", 0, 0, 0.2597], ["Ac", "1c", 0.5, 0.5, 0], ["O", "4i", 0, 0.5, 0.1578], ["At", "1d", 0.5, 0.5, 0.5]], "relaxed_in": "r²SCAN", "starting_structure": "a guess, made by putting other elements into another crystal's structure, with its cell estimated from like compounds, by learned potentials and a fit to DFT's volumes"}, "ground_state": {"method": "r²SCAN", "program": "dft", "energy_above_hull_meV_per_atom": 0, "band_gap_eV": 0.77, "band_gap_with_spin_orbit_eV": 0.2, "magnetic_order": "none"}, "notes_on_the_results": {"notes": ["In so narrow a gap the coupling may have inverted the bands, which this calculation doesn't check."]}, "run_times": {"this_property": ["HSE06 single point with band energies (8 atoms, 147 k-points, bands at 5 k-points): 25 s on 16 vCPUs (Intel Xeon).", "HSE06+SOC single point with band energies, 2 runs (8 atoms, 147 k-points): 1.9 h (bands at 1 k-point) and 1.9 h (bands at 5 k-points) on 32 vCPUs (Intel Xeon).", "Together these used 121 vCPU-hours."]}}